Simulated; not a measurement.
{"formula": "CoPtSi4", "space_group": "R-3m", "property": "Bader charges", "method": {"name": "r²SCAN, with Bader's analysis of the density", "program": "our DFT code", "known_error": "In our tests on over 100 crystals, our DFT code's and VASP's mean charges of an element differed by 0.01 e in the median, and by about 0.3 e at most, in perchlorates, where our DFT code's match a calculation with all the electrons."}, "notes": ["Sites are numbered by element in the order of the structure's list, and are given only where an element's atoms differ by 0.05 e or more.", "A Bader charge is not an oxidation state: in a salt it's usually smaller, and in an alloy it also counts how the atoms share the space.", "Our own script averages the atoms' charges, and gives any maximum of the density on a bond between two like atoms of a non-metal or metalloid to those atoms.", "Electrons between the atoms, as in an electride, count as an atom's unless the density has a maximum there.", "The values leave out spin–orbit coupling."], "structure": {"cell": {"a": 3.861, "c": 19.682}, "sites": [["Co", "3a", 0, 0, 0], ["Pt", "3b", 0, 0, 0.5], ["Si", "6c", 0, 0, 0.1146], ["Si", "6c", 0, 0, 0.3699]], "relaxed_in": "r²SCAN", "starting_structure": "a guess, made by putting other elements into another crystal's structure, and relaxing or resizing it with learned potentials"}, "values": {"mean_charges_e": {"Co": -1.0, "Pt": -2.09, "Si": 0.77}, "charges_of_unlike_sites_e": {"Si1": 0.96, "Si2": 0.59}, "mean_basin_volumes_Å3": {"Co": 13.2, "Pt": 23.0, "Si": 12.1}}, "ground_state": {"method": "r²SCAN", "program": "our DFT code", "energy_above_hull_meV_per_atom": 0, "magnetic_order": "none"}, "run_times": {"this_property": ["Our DFT code, r²SCAN single point with Bader charges (6 atoms, 1,323 k-points): 17 s on 4 vCPUs (AMD EPYC)."]}}